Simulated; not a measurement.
{"material": "Pnma LaAsTe(101) on I-42m Cu₂CdGeTe₄(001)", "family": "junctions of semiconductors and insulators", "design": {"substrate": "Cu2CdGeTe4", "film": "LaAsTe", "fit": 1}, "method": "One abrupt interface between two stoichiometric slabs in vacuum, at 0 K, with the film strained to the substrate. Indices are on the axes of each space group's standard setting. Each crystal was relaxed beforehand in r²SCAN+rVV10 in VASP. The learned potential PET-MAD ranked its faces and endings, and with D3 chose the arrangement, and but for magnetic metals and some other magnets set the film's thinning and inner displacements and each slab's far face, which DFT holds as they are. r²SCAN+rVV10 in our DFT code (PAW, 480 eV, dipole correction) relaxed up to 6 Å on each side of the interface, and the same atoms of each slab alone, for up to three pairs of endings. The values are those of the pair with the highest work of separation less the cost of its two cuts, which is the potential's less what the bare slabs gain in DFT. Band edges are those of the unstrained bulk crystals in HSE06, plus any spin–orbit shift, lined up by the atoms' potentials in each slab's middle, and followed to the interface along any field there. The spin–orbit shifts of Cu₂CdGeTe₄ and LaAsTe are HSE06's own, on that build. They're how far the whole zone's edges move, against the mean potential, when the coupling is turned on.", "check_against_measurements": {"summary": "The valence offsets were compared with published measurements on 103 pairs, whatever face was measured, and the conduction offsets on 40, many of them derived from measured gaps. They were 0.91 and 0.93 eV off (root mean square). Half of the valence offsets were within 0.38 eV, but 19 missed by over 1 eV, and the worst by 3.9 eV. Sorted afterwards, those with a face that is said to be made neutral by a partly filled plane, or with a warning of a field, did no better than predicting no change, and those with a gap of over 6 eV were about 1.2 eV off. The work and the dipole are unchecked. About a fifth of the library was added after this comparison: most of its magnets, ordered alloys and semimetals, every crystal of over 24 atoms, and those with Pr, Nd or a noble gas.", "properties": {"valence offset": {"bar": "missed, with a mean error in a change of 0.92 eV, against a bar of 0.35 and 1.76 for predicting no change", "least_change_taken_as_resolved": "0.95 eV"}, "conduction offset": {"bar": "missed, with a mean error in a change of 0.70 eV, against a bar of 0.35 and 1.42 for predicting no change", "least_change_taken_as_resolved": "0.95 eV"}}}, "known_limit": "Our DFT code often warns that a k-mesh, which is shifted off Γ, lacks the crystal's symmetry. For 107 bulk crystals with that warning, the HSE06 gaps were within 0.1 eV of VASP's. Its effect on the slabs is untested.", "warnings": ["Nothing tests how far the two crystals would react in time, or whether this interface could be grown. Other faces, endings or oxygen contents can give very different values."], "caution": "Some of these results are doubtful; see the notes after them.", "substrate": {"formula": "Cu2CdGeTe4", "space_group": "I-42m", "lattice_lengths_A": [6.153, 6.153, 11.938], "face": "(001)", "cells_in_the_ending": 1, "outer_planes_before_relaxing": "Cu, Te₂ at 1.3 Å, CdGe at 3.0 Å (the cut goes through a plane of Cu₂, and leaves it partly filled, with Cu)", "on_the_relaxed_bare_face": "each element's outermost atom lies at a depth of 0.0 Å for Cu, 0.0 Å for Te, 1.6 Å for Cd and 1.8 Å for Ge", "hse06_gap_eV": 0.45, "r2scan_rvv10_gap_without_spin_orbit_coupling_eV": 0.16, "spin_orbit_coupling_included": true, "bare_ionisation_energy_eV": 4.78, "bare_electron_affinity_eV": 4.33}, "film": {"formula": "LaAsTe", "space_group": "Pnma", "lattice_lengths_A": [7.898, 4.183, 10.36], "face": "(101)", "cells_in_the_ending": 1, "outer_planes_before_relaxing": "LaTe, Te at 1.2 Å, LaAs at 2.0 Å, As at 2.5 Å", "on_the_relaxed_bare_face": "each element's outermost atom lies at a depth of 0.0 Å for Te, 0.3 Å for La and 2.1 Å for As", "note": "The lattice lengths are the unstrained crystal's, and the bare levels the strained film's.", "hse06_gap_eV": 0.4, "r2scan_rvv10_gap_without_spin_orbit_coupling_eV": 0.27, "spin_orbit_coupling_included": true, "bare_ionisation_energy_eV": 4.18, "bare_electron_affinity_eV": 3.78}, "fit": "2 cells of LaAsTe(101) on 3 of Cu₂CdGeTe₄(001), with [010] along [110], in 113.6 Å² and 192 atoms; the film is strained by +4.0% and +0.2% in the plane and −1.2% along its normal", "values": {"valence_offset_eV": 0.07, "conduction_offset_eV": 0.02, "work_of_separation_J_per_m2": 0.45, "shortest_distance_across_A": 2.56, "interface_dipole_eV": -0.53, "alignment": "between types I and II, as the two conduction edges are nearly level"}, "standard_errors": {}, "definitions": {"valence_offset_eV": "The film's valence edge less the substrate's.", "conduction_offset_eV": "The film's conduction edge less the substrate's.", "work_of_separation_J_per_m2": "The energy to part the interface into two relaxed slabs, with the film still strained.", "shortest_distance_across_A": "The shortest distance between an atom of the substrate and one of the film.", "interface_dipole_eV": "How far joining raises the film's levels against the substrate's, from where a common vacuum level puts them."}, "search": ["the learned potential PET-MAD, with D3's dispersion, relaxed 32 placings, and has a work of separation of 0.47 J/m² for this one", "Cu₂CdGeTe₄ ends, before relaxing and in one cell of its face, in Cu, Te₂ at 1.3 Å, CdGe at 3.0 Å (the cut goes through a plane of Cu₂, and leaves it partly filled, with Cu)", "LaAsTe ends, before relaxing and in one cell of its face, in LaTe, Te at 1.2 Å, LaAs at 2.0 Å, As at 2.5 Å"], "other_endings": [], "bonding": "shortest distance across 2.56 Å (Te–Cu, the film's atom first); contacts within 1.17 times their covalent radii and 0.7 Å of both atoms' shortest: Te–Cu 2.6 per nm² at 2.56–2.69 Å, La–Cu 1.8 per nm² at 3.17–3.23 Å, La–Te 1.8 per nm² at 3.17–3.23 Å", "structure": {"cell_A": [[6.153, 6.153, 0.0], [-12.305, 6.153, 0.0], [0.0, 0.0, 61.44]], "symbols": "Cu Te Te Cd Ge Te Te Cu Cu Te Te Cd Ge Te Te Cu Cu Te Te Cd Ge Te Te Cu Cu Te Te Cd Ge Te Te Cu Cu Te Te Cd Ge Te Te Cu Cu Te Te Cd Ge Te Te Cu Cu Te Te Cd Ge Te Te Cu Cu Te Te Cd Ge Te Te Cu Cu Te Te Cd Ge Te Te Cu Cu Te Te Cd Ge Te Te Cu Cu Te Te Cd Ge Te Te Cu Cu Te Te Cd Ge Te Te Cu Te La Te As La As As La As Te La Te Te La Te As La As As La As Te La Te Te La Te As La As As La As Te La Te Te La Te As La As As La As Te La Te Te La Te As La As As La As Te La Te Te La Te As La As As La As Te La Te Te La Te As La As As La As Te La Te Te La Te As La As As La As Te La Te", "substrate_atoms": 96, "positions_from_the_learned_potential_A": [[-3.07, 6.18, 6.68], [-4.89, 10.75, 6.72], [-1.23, 7.74, 6.72], [-3.08, 9.22, 8.29], [-6.16, 6.15, 8.41], [-7.63, 4.69, 10.02], [-4.68, 7.61, 10.02], [-6.15, 9.23, 11.35], [-3.08, 6.15, 11.35], [-1.63, 7.78, 12.69], [-4.53, 10.68, 12.69], [-6.15, 6.15, 14.33], [-3.08, 9.23, 14.33], [-4.53, 7.78, 15.98], [-7.78, 4.53, 15.98], [-3.08, 6.15, 17.32], [-6.15, 9.23, 17.32], [-4.7, 10.85, 18.66], [-1.45, 7.6, 18.66], [-3.08, 9.23, 20.3], [-6.15, 6.15, 20.3], [-7.6, 4.7, 21.95], [-4.7, 7.6, 21.95], [-6.15, 9.23, 23.29], [-3.08, 6.15, 23.29], [-1.62, 7.76, 24.64], [-4.57, 10.74, 24.64], [-6.15, 6.15, 26.13], [-3.11, 9.25, 26.21], [-4.75, 7.93, 27.83], [-7.65, 4.44, 27.79], [0.09, 8.94, 29.0], [-9.23, 6.18, 6.68], [1.26, 4.59, 6.72], [-7.38, 7.74, 6.72], [-9.23, 9.22, 8.29], [6.15, 6.15, 8.41], [4.67, 4.69, 10.02], [-10.83, 7.61, 10.02], [0.0, 3.08, 11.35], [-9.23, 6.15, 11.35], [-7.78, 7.78, 12.69], [1.63, 4.53, 12.69], [0.0, 0.0, 14.33], [3.08, 3.08, 14.33], [1.63, 1.63, 15.98], [4.53, 4.53, 15.98], [-9.23, 6.15, 17.32], [0.0, 3.08, 17.32], [1.45, 4.7, 18.66], [-7.6, 7.6, 18.66], [3.08, 3.08, 20.3], [0.0, 0.0, 20.3], [4.7, 4.7, 21.95], [1.45, 1.45, 21.95], [0.0, 3.08, 23.29], [-9.23, 6.15, 23.29], [-7.79, 7.8, 24.59], [1.62, 4.51, 24.62], [0.02, 0.04, 26.44], [-9.2, 9.25, 26.28], [-10.42, 7.69, 28.0], [4.28, 4.72, 27.93], [-6.42, 9.36, 29.12], [3.08, 6.18, 6.68], [-4.89, 4.59, 6.72], [-1.23, 1.58, 6.72], [-3.08, 3.07, 8.29], [-0.0, 6.15, 8.41], [-1.48, 4.69, 10.02], [1.47, 7.61, 10.02], [-6.15, 3.08, 11.35], [3.08, 6.15, 11.35], [-1.63, 1.63, 12.69], [-4.53, 4.53, 12.69], [0.0, 6.15, 14.33], [-3.08, 3.08, 14.33], [1.63, 7.78, 15.98], [-1.63, 4.53, 15.98], [3.08, 6.15, 17.32], [-6.15, 3.08, 17.32], [-4.7, 4.7, 18.66], [-1.45, 1.45, 18.66], [-3.08, 3.08, 20.3], [0.0, 6.15, 20.3], [-1.45, 4.7, 21.95], [1.45, 7.6, 21.95], [-6.15, 3.08, 23.29], [3.08, 6.15, 23.29], [-1.59, 1.61, 24.64], [-4.5, 4.49, 24.62], [0.01, 6.11, 26.32], [-3.07, 3.02, 26.29], [1.84, 7.54, 27.88], [-1.83, 4.65, 27.93], [0.04, 3.1, 28.08], [-8.56, 5.24, 54.76], [-5.36, 5.13, 54.28], [-3.21, 2.92, 53.52], [3.96, 4.97, 52.73], [-5.01, 10.9, 52.71], [-0.17, 9.19, 52.21], [-5.87, 5.6, 51.51], [2.06, 6.89, 51.29], [-0.73, 0.46, 51.24], [-9.14, 5.78, 50.39], [-6.89, 3.54, 49.26], [-3.6, 3.33, 49.22], [3.44, 5.51, 48.46], [-5.58, 11.45, 48.43], [-6.42, 6.12, 47.32], [0.61, 8.38, 46.52], [-2.23, 1.98, 46.51], [-6.62, 9.51, 46.04], [-6.14, 11.95, 45.43], [-7.47, 4.09, 44.97], [-4.15, 3.85, 44.96], [2.87, 6.1, 44.16], [-7.2, 10.01, 43.05], [-6.99, 6.72, 43.01], [0.05, 8.9, 42.26], [-2.82, 2.54, 42.22], [5.57, 6.44, 41.12], [-8.93, 5.62, 40.32], [-5.62, 5.38, 40.3], [2.29, 6.75, 39.84], [-3.38, 3.04, 39.23], [-7.78, 10.56, 38.77], [-7.54, 7.24, 38.75], [-6.68, 3.34, 37.95], [1.71, 7.25, 36.85], [-1.15, 0.88, 36.81], [-6.42, 9.22, 36.06], [-6.21, 5.93, 36.02], [-3.94, 3.69, 34.88], [3.03, 5.92, 33.99], [-5.93, 11.81, 33.98], [-7.23, 3.88, 33.78], [-6.74, 6.45, 33.11], [1.15, 7.81, 32.56], [-1.67, 1.41, 32.5], [-6.82, 9.61, 31.63], [-7.9, 4.51, 31.0], [-4.65, 4.27, 30.65], [-5.48, 8.31, 54.76], [-2.28, 8.2, 54.28], [-0.13, 5.99, 53.52], [0.88, 1.89, 52.73], [-8.09, 7.82, 52.71], [-3.25, 6.11, 52.21], [-2.8, 8.67, 51.51], [-1.01, 3.81, 51.29], [2.34, 3.54, 51.24], [-6.06, 8.86, 50.39], [-3.81, 6.61, 49.26], [-0.52, 6.41, 49.22], [0.36, 2.43, 48.46], [-8.65, 8.37, 48.43], [-3.34, 9.2, 47.32], [-2.46, 5.3, 46.52], [0.85, 5.06, 46.51], [-9.7, 6.43, 46.04], [-9.22, 8.88, 45.43], [-4.39, 7.16, 44.97], [-1.08, 6.93, 44.96], [-0.21, 3.03, 44.16], [-10.28, 6.93, 43.05], [-3.91, 9.8, 43.01], [-3.03, 5.82, 42.26], [0.26, 5.61, 42.22], [2.49, 3.36, 41.12], [-5.86, 8.7, 40.32], [-2.55, 8.45, 40.3], [-0.78, 3.67, 39.84], [-0.3, 6.12, 39.23], [-10.86, 7.48, 38.77], [-4.47, 10.32, 38.75], [-3.6, 6.42, 37.95], [-1.37, 4.17, 36.85], [1.92, 3.96, 36.81], [-9.5, 6.14, 36.06], [-3.13, 9.01, 36.02], [-0.89, 6.74, 34.87], [-0.06, 2.86, 34.02], [-9.02, 8.72, 33.98], [-4.12, 6.93, 33.78], [-3.67, 9.51, 33.11], [-1.89, 4.69, 32.53], [1.4, 4.47, 32.5], [-10.06, 6.67, 31.74], [-4.61, 7.44, 30.95], [-1.38, 7.37, 30.56]], "relaxed_positions_A": [[-3.07, 6.18, 6.68], [-4.89, 10.75, 6.72], [-1.23, 7.74, 6.72], [-3.08, 9.22, 8.29], [-6.16, 6.15, 8.41], [-7.63, 4.69, 10.02], [-4.68, 7.61, 10.02], [-6.15, 9.23, 11.35], [-3.08, 6.15, 11.35], [-1.63, 7.78, 12.69], [-4.53, 10.68, 12.69], [-6.15, 6.15, 14.33], [-3.08, 9.23, 14.33], [-4.53, 7.78, 15.98], [-7.78, 4.53, 15.98], [-3.08, 6.15, 17.32], [-6.15, 9.23, 17.32], [-4.7, 10.85, 18.66], [-1.45, 7.6, 18.66], [-3.08, 9.23, 20.3], [-6.15, 6.15, 20.3], [-7.6, 4.7, 21.95], [-4.7, 7.6, 21.95], [-6.15, 9.23, 23.29], [-3.08, 6.15, 23.29], [-1.62, 7.75, 24.62], [-4.59, 10.75, 24.63], [-6.13, 6.16, 26.13], [-3.11, 9.27, 26.18], [-4.69, 7.93, 27.83], [-7.67, 4.45, 27.78], [0.08, 8.96, 28.97], [-9.23, 6.18, 6.68], [1.26, 4.59, 6.72], [-7.38, 7.74, 6.72], [-9.23, 9.22, 8.29], [6.15, 6.15, 8.41], [4.67, 4.69, 10.02], [-10.83, 7.61, 10.02], [0.0, 3.08, 11.35], [-9.23, 6.15, 11.35], [-7.78, 7.78, 12.69], [1.63, 4.53, 12.69], [0.0, 0.0, 14.33], [3.08, 3.08, 14.33], [1.63, 1.63, 15.98], [4.53, 4.53, 15.98], [-9.23, 6.15, 17.32], [0.0, 3.08, 17.32], [1.45, 4.7, 18.66], [-7.6, 7.6, 18.66], [3.08, 3.08, 20.3], [0.0, 0.0, 20.3], [4.7, 4.7, 21.95], [1.45, 1.45, 21.95], [0.0, 3.08, 23.29], [-9.23, 6.15, 23.29], [-7.79, 7.8, 24.6], [1.63, 4.51, 24.6], [0.01, 0.07, 26.44], [-9.21, 9.26, 26.28], [-10.43, 7.7, 28.02], [4.32, 4.69, 27.95], [-6.36, 9.37, 29.13], [3.08, 6.18, 6.68], [-4.89, 4.59, 6.72], [-1.23, 1.58, 6.72], [-3.08, 3.07, 8.29], [-0.0, 6.15, 8.41], [-1.48, 4.69, 10.02], [1.47, 7.61, 10.02], [-6.15, 3.08, 11.35], [3.08, 6.15, 11.35], [-1.63, 1.63, 12.69], [-4.53, 4.53, 12.69], [0.0, 6.15, 14.33], [-3.08, 3.08, 14.33], [1.63, 7.78, 15.98], [-1.63, 4.53, 15.98], [3.08, 6.15, 17.32], [-6.15, 3.08, 17.32], [-4.7, 4.7, 18.66], [-1.45, 1.45, 18.66], [-3.08, 3.08, 20.3], [0.0, 6.15, 20.3], [-1.45, 4.7, 21.95], [1.45, 7.6, 21.95], [-6.15, 3.08, 23.29], [3.08, 6.15, 23.29], [-1.59, 1.6, 24.63], [-4.5, 4.49, 24.61], [-0.01, 6.09, 26.31], [-3.07, 3.02, 26.27], [1.82, 7.55, 27.85], [-1.83, 4.65, 27.94], [0.03, 3.12, 28.14], [-8.57, 5.25, 54.82], [-5.37, 5.14, 54.33], [-3.22, 2.93, 53.58], [3.95, 4.98, 52.79], [-5.02, 10.91, 52.77], [-0.19, 9.2, 52.27], [-5.88, 5.61, 51.57], [2.05, 6.9, 51.34], [-0.75, 0.47, 51.3], [-9.15, 5.8, 50.44], [-6.9, 3.55, 49.31], [-3.61, 3.34, 49.27], [3.43, 5.52, 48.52], [-5.59, 11.46, 48.48], [-6.43, 6.13, 47.38], [0.6, 8.39, 46.58], [-2.24, 2.0, 46.56], [-6.63, 9.52, 46.1], [-6.15, 11.97, 45.49], [-7.48, 4.1, 45.03], [-4.16, 3.86, 45.01], [2.85, 6.12, 44.21], [-7.21, 10.02, 43.11], [-7.0, 6.73, 43.07], [0.04, 8.91, 42.31], [-2.83, 2.55, 42.28], [5.56, 6.45, 41.17], [-8.94, 5.63, 40.37], [-5.63, 5.39, 40.36], [2.28, 6.76, 39.9], [-3.39, 3.05, 39.28], [-7.8, 10.57, 38.82], [-7.56, 7.25, 38.81], [-6.69, 3.36, 38.01], [1.7, 7.26, 36.9], [-1.17, 0.9, 36.86], [-6.43, 9.23, 36.11], [-6.22, 5.94, 36.08], [-3.96, 3.71, 34.96], [3.03, 5.92, 34.12], [-5.92, 11.8, 34.04], [-7.24, 3.89, 33.83], [-6.76, 6.47, 33.13], [1.12, 7.84, 32.66], [-1.68, 1.41, 32.56], [-6.79, 9.59, 31.64], [-7.85, 4.46, 31.01], [-4.61, 4.24, 30.68], [-5.49, 8.32, 54.82], [-2.29, 8.22, 54.33], [-0.15, 6.0, 53.58], [0.87, 1.91, 52.79], [-8.1, 7.83, 52.77], [-3.26, 6.12, 52.27], [-2.81, 8.68, 51.57], [-1.02, 3.82, 51.34], [2.33, 3.55, 51.3], [-6.07, 8.87, 50.44], [-3.82, 6.63, 49.31], [-0.53, 6.42, 49.27], [0.35, 2.44, 48.52], [-8.67, 8.39, 48.48], [-3.35, 9.21, 47.38], [-2.48, 5.32, 46.58], [0.83, 5.07, 46.56], [-9.71, 6.45, 46.1], [-9.23, 8.89, 45.49], [-4.4, 7.18, 45.03], [-1.09, 6.94, 45.01], [-0.22, 3.04, 44.21], [-10.29, 6.94, 43.11], [-3.93, 9.81, 43.07], [-3.04, 5.84, 42.31], [0.25, 5.63, 42.28], [2.48, 3.37, 41.17], [-5.87, 8.71, 40.37], [-2.56, 8.46, 40.36], [-0.8, 3.68, 39.9], [-0.32, 6.13, 39.28], [-10.87, 7.49, 38.82], [-4.48, 10.33, 38.81], [-3.61, 6.43, 38.01], [-1.38, 4.18, 36.9], [1.91, 3.97, 36.86], [-9.51, 6.15, 36.11], [-3.15, 9.02, 36.08], [-0.9, 6.76, 34.95], [-0.04, 2.84, 34.14], [-9.0, 8.71, 34.03], [-4.15, 6.94, 33.83], [-3.69, 9.54, 33.13], [-1.92, 4.73, 32.64], [1.39, 4.47, 32.56], [-10.0, 6.63, 31.8], [-4.58, 7.41, 30.96], [-1.35, 7.35, 30.58]], "largest_force_eV_per_A": 0.051}, "notes_on_the_results": {"warnings": ["Cu₂CdGeTe₄'s bare levels, and so the dipole, are those of its partly filled plane, and may be far from a real surface's. So may the line-up, where the crystals hardly bond.", "Alone, the slab of Cu₂CdGeTe₄ has rearranged, moving an atom of Cu by 1.3 Å. Its bare levels are that slab's, and the work is measured against it.", "The comparison with measurements had no search of the whole zone, and took every spin–orbit shift from r²SCAN, so it doesn't test how the edges of Cu₂CdGeTe₄ and LaAsTe are found here."]}, "run_times": ["structure search with the learned potential PET-MAD and D3 (192 atoms): 284 s on 16 vCPUs (AMD EPYC).", "r²SCAN+rVV10 potentials and edges of a bulk crystal in our DFT code, 2 runs (8 to 12 atoms): 7 to 10 s each on 16 vCPUs (AMD EPYC, Intel Xeon).", "HSE06 band edges of a bulk crystal in our DFT code, 2 runs (8 to 12 atoms): 24 to 37 s each on 16 vCPUs (AMD EPYC).", "r²SCAN+rVV10 relaxation of a slab in our DFT code, 3 runs (96 to 192 atoms): 166 to 1,338 s each on 16 vCPUs (AMD EPYC, Intel Xeon).", "r²SCAN+rVV10 single point of a slab in our DFT code (192 atoms): 363 s on 60 vCPUs (Intel Xeon).", "r²SCAN+rVV10 single point of a slab in our DFT code, 2 runs (96 atoms): 115 to 282 s each on 16 vCPUs (AMD EPYC, Intel Xeon).", "HSE06 band edges of Cu₂CdGeTe₄, at listed points and over the zone, in our DFT code (8 atoms): 32 s on 16 vCPUs (AMD EPYC).", "HSE06 band edges of Cu₂CdGeTe₄ over the zone, without and with spin–orbit coupling, each started from r²SCAN, in our DFT code (8 atoms): 765 s on 16 vCPUs (Intel Xeon).", "HSE06 band edges of LaAsTe, at listed points and over the zone, in our DFT code (12 atoms): 36 s on 16 vCPUs (AMD EPYC).", "HSE06 band edges of LaAsTe over the zone, without and with spin–orbit coupling, each started from r²SCAN, in our DFT code (12 atoms): 912 s on 16 vCPUs (Intel Xeon)."]}